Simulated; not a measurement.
{"property": "nucleation of a metal on a surface: a small cluster", "metal": "Mo", "atoms": 3, "substrate": "β-Si₃N₄(0001) with 6.0 Si–H and 6.0 NH per nm²", "series": ["Mo clusters on β-Si₃N₄(0001) with 6.0 Si–H and 6.0 NH per nm², by the number of atoms", "Clusters of 3 atoms on β-Si₃N₄(0001) with 6.0 Si–H and 6.0 NH per nm², by the metal", "Clusters of 3 Mo atoms, by the substrate"], "slab": "The slab was cut from the bulk crystal, with five atomic planes. Its lowest layers are held at the bulk's places, and their cut bonds are capped with H. Its top was annealed with the learned potential PET-MAD-S 1.6, and r²SCAN+rVV10 then chose among several forms. Its cell has 141 atoms. The crystal's own narrow channels run straight through the slab, to its held back.", "method": "Plane-wave PAW DFT, with a dipole correction, a 2×2 k-mesh and 0.03 eV of Gaussian smearing, from which the energies are extrapolated to none. r²SCAN+rVV10 (cutoff 510 eV) chose the structures. PBEsol (510 eV) and rev-vdW-DF2 (510 eV) relaxed those again wherever they give a value, with no wider search. All are on r²SCAN+rVV10's lattice. In the DFT code each final energy had a search for lower electronic states with collinear spins, which doesn't try every magnetic order. There is no spin–orbit, zero-point or thermal term, and no vibrations were calculated. The free atom is in each method's lowest state, which needn't be the real atom's.", "search": "The learned potentials PET-MAD-S v1.6.0 and PET-OMat-S v1.0.0 (with D3) and a third one relaxed 530 random, grown and altered starts, and any that split or came within 4.3 Å of its periodic image was dropped. r²SCAN+rVV10 at 450 eV on a 1×1 k-mesh shifted off Γ began to relax 8 of their low structures, and went on with 1, of which 1 had the full settings. A potential also chose some of the relaxations' steps, but every structure here ends on DFT's own forces (at most 0.06 eV/Å, or 0.08 in the other relaxed methods).", "definitions": "On the learned potentials most of this metal's clusters break bonds of this surface, so flat and heaped ones aren't compared. The energies are of the lowest structure that was met by relaxing clusters onto the surface, and include any reaction, so the binding against free atoms is only a lower bound. A positive binding is a gain.", "known_errors": "This method missed our own marks against measurements. In r²SCAN+rVV10, dimers' binding on metals had a median error of 47% (0.09 eV; always guessing the measured median gives 34%), too strong in 6 of 14, with the right sign in 10 of 11 changes over 0.1 eV. Lone atoms' binding, nearly all on metals, had a median error of 26% (0.53 eV; always guessing the measured median gives 15%), too strong in 21 of 26, with the right sign in 48 of 62 changes over 0.1 eV. Whether the flat cluster of six is the lower gave the observed wetting in 50 of 59 pairs, and wrongly said 'wets' in 9 and 'does not wet' in 0, while guessing that metals alone are wetted gets 50. No nitride, silica or passivated face was among these. A search of twice the effort from another seed, on 5 random pairs of this sort, ended over 0.1 eV lower for 3 of 10 structures and as much higher for 1 (by at most 0.6 eV, or 4% of that one's binding against free atoms).", "doubts": ["Some of these results are doubtful; see the notes after them."], "energies_eV": {"energy per atom over the bulk metal": {"r²SCAN+rVV10": 2.73, "PBEsol": 2.59, "rev-vdW-DF2": 2.65}, "binding per atom, against free atoms": {"r²SCAN+rVV10": 3.26, "PBEsol": 4.52, "rev-vdW-DF2": 4.11}}, "structures_in_r²SCAN+rVV10": {"surface_cell_ang": [[13.16, 0.0], [-6.58, 11.4]], "lowest": {"shape": "planar", "distances_between_neighbours_ang": [2.36, 2.36, 2.36], "each_atom's_nearest_in_the_slab_ang": ["H 1.84, H 2.03, N 2.23, Si 2.56", "H 1.84, H 2.03, N 2.23, Si 2.56", "H 1.84, H 2.03, N 2.23, Si 2.56"], "heights_over_the_clean_slab's_highest_atom_but_H_ang": [1.57, 1.57, 1.57], "slab_bonds_parted": {"H–Si": 3}, "largest_move_of_a_slab_atom_but_H_ang": 0.2, "bader_charge_e": 2.21, "atoms'_Hirshfeld_moments_muB": [0.6, 0.6, 0.6], "moment_of_the_cell_muB": 2.0, "highest_filled_and_lowest_empty_level_on_the_mesh_from_the_vacuum_eV": [-4.22, -2.79], "binding_within_the_cluster_lifted_off_and_frozen_eV": 3.57, "binding_of_that_frozen_cluster_to_the_slab_eV": 6.21, "distance_to_its_periodic_image_ang": 11.1, "atoms_from_its_middle_ang": ["Mo -0.74 1.14 0.00", "Mo 1.36 0.07 0.00", "Mo -0.62 -1.21 0.00"], "nearest_slab_atoms_ang": ["H 0.78 -1.50 1.16", "H -1.69 0.07 1.16", "H 0.91 1.43 1.15", "N -2.03 -1.49 -1.71", "N 2.30 -1.01 -1.71", "N -0.27 2.50 -1.71", "Si 1.50 2.06 -1.60", "Si -2.53 0.27 -1.60", "Si 1.04 -2.32 -1.60", "H 3.18 -1.32 -1.30", "H -0.45 3.42 -1.30", "H -2.73 -2.10 -1.30"]}}, "lone_adatom": {"in_r²SCAN+rVV10": {"each_atom's_nearest_in_the_slab_ang": ["H 1.76, Si 2.44, N 2.48, N 2.76"], "heights_over_the_clean_slab's_highest_atom_but_H_ang": [1.38], "slab_bonds_parted": {"H–Si": 1}, "largest_move_of_a_slab_atom_but_H_ang": 0.07, "bader_charge_e": 0.68, "atoms'_Hirshfeld_moments_muB": [3.6], "moment_of_the_cell_muB": 4.0, "highest_filled_and_lowest_empty_level_on_the_mesh_from_the_vacuum_eV": [-4.12, -2.11]}}, "free_atom's_unpaired_electrons": {"r²SCAN+rVV10": 6.0, "PBEsol": 6.0, "rev-vdW-DF2": 6.0, "HSE06+D3(BJ)": 6.0}, "bulk_metal_cohesive_energy_eV": {"r²SCAN+rVV10": 5.99, "PBEsol": 7.12, "rev-vdW-DF2": 6.76}, "clean_slab_in_r²SCAN+rVV10": {"band_edges_from_the_vacuum_on_a_3x3_mesh_through_Gamma_eV": [-5.17, -0.59]}, "other_runs": "Those of the lone adatom, the clean slab and the other references are in this pair's record of two atoms, and each smaller cluster's in its own.", "notes_on_the_results": {"doubts": ["Where a surface reacts, a wider search often finds a lower lone adatom, and this one has had none. So no binding of a lone adatom, or against one, is given.", "On the learned potentials, bonds of the slab parted under 81% of the clusters of four that were let down on it. Such structures are many, so a lower one may well have been missed, for the lone adatom too."]}, "run_times": ["relaxations with a learned potential, and not DFT, 2 runs (144 atoms): 11 to 27 s each on one shared H100.", "search for a cluster's structures on the learned potential PET-MAD-S v1.6.0 (144 atoms): 2,233 s on 8 vCPUs (AMD EPYC).", "search for a cluster's structures on the learned potential PET-OMat-S v1.0.0 (144 atoms): 2,307 s on 8 vCPUs (AMD EPYC).", "r²SCAN+rVV10 points of a first look at a cluster, in the DFT code, 6 runs (144 atoms): 235 to 631 s each on 8 vCPUs (AMD EPYC, AMD EPYC 9755, Intel Xeon).", "r²SCAN+rVV10 points of a first look at a cluster (first steps chosen on PET-MAD-S v1.6.0, corrected to them), in the DFT code (144 atoms): 331 s on 8 vCPUs (AMD EPYC 9755).", "r²SCAN+rVV10 points of a first look at a cluster (first steps chosen on PET-OMat-S v1.0.0, corrected to them), in the DFT code (144 atoms): 736 s on 8 vCPUs (AMD EPYC 9755).", "r²SCAN+rVV10 points that relax a cluster (first steps chosen on PET-OMat-S v1.0.0, corrected to them), in the DFT code (144 atoms): 112 s on 8 vCPUs (AMD EPYC 9755).", "r²SCAN+rVV10 points that relax a cluster, with the search for lower states (first steps chosen on PET-OMat-S v1.0.0, corrected to them), in the DFT code (144 atoms): 910 s on 16 vCPUs (Intel Xeon).", "PBEsol points that relax a cluster, with the search for lower states (first steps chosen on PET-OMat-S v1.0.0, corrected to them), in the DFT code (144 atoms): 886 s on 16 vCPUs (Intel Xeon).", "rev-vdW-DF2 points that relax a cluster, with the search for lower states (first steps chosen on PET-OMat-S v1.0.0, corrected to them), in the DFT code (144 atoms): 918 s on 16 vCPUs (Intel Xeon 6975P-C).", "r²SCAN+rVV10 single points of a cluster lifted off its slab, with the search for lower states, in the DFT code (3 atoms): 314 s on 8 vCPUs (AMD EPYC 9755)."]}